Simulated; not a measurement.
{"film": "amorphous In–Ga–Zn oxide (In:Ga:Zn = 2:1:2)", "defect": "one H in an oxygen vacancy", "series": "Single H atoms in oxygen vacancies in amorphous In–Ga–Zn oxide (In:Ga:Zn = 2:1:2), from site to site", "method": "Plane-wave PAW DFT in our DFT code, at the one k-point (¼, ¼, ¼) and at the film's own fixed lattice. r²SCAN found the structures, with the middle of a smooth cutoff at 330 eV in the searches and then at 540 eV. HSE06, DD-PBE0 and HISS are single points at those structures, at 510 eV. DD-PBE0 has 1/ε∞ = 0.265 of exact exchange, by the film's calculated ε∞, and HISS is a double range-separated hybrid. An even number of electrons was relaxed without spin, and then tested for a lower magnetic state in r²SCAN, but in the hybrids only at saddles with a narrow gap. \"HSE06, relaxed\" is no single point, but has each structure converged again in HSE06. At each charge DFT relaxed starting structures about the site, and for a full shell that stayed there a learned potential proposed more. The lowest form at the site was taken, which needn't be the lowest in the cell. Where hops were searched, it then settled, step by step, into any lower minimum that it reaches with its electrons kept, either over less than 0.2 eV or, if that minimum is no hop away, by a way no higher than its lowest hop. Values are for the settled form unless they say otherwise. Only forms with the H on metal were searched, and a hydroxyl beside trapped electrons may lie lower. Further electrons count as the defect's if a metal within 4.2 Å of the H has a good share of them, so their trap may be a new bond beside it. Some starts at −1 moved metals or an O by 1 to 3 Å to make room for one, and how fast such a form arises is unknown. The learned potential followed up only the first round of those starts, and only where that gave a new or lower form. A hop moves an O or H by over 1.5 Å to another site, or changes what an H is bonded to. It keeps any trapped electrons at every minimum and saddle on its way, and in r²SCAN has a barrier back of at least 0.15 eV. Its barrier is r²SCAN's highest saddle over the start, with no zero-point energy or correction for images. Where it has several, those within 0.1 eV of that one were tested too, and some lower ones, as where its prefactor is large. Its rate adds the waiting time over any of them that lengthens the wait by a quarter or more in some method. An untested one may still be the slowest. A rate is along that one way, and counts no time in any minimum but the start. A hop's end may fall further. A single hop may be undone, so these aren't the activation energies of diffusion. Climbing-image nudged elastic bands (NEBs) ran towards the likeliest neighbouring minima. A saddle was sought at each hump, and any that converged was relaxed down both sides, until saddles, or NEBs with no hump, joined the two ends, or a few rounds had run. The lowest hops found are given, with each sort of end in turn. Rates are from harmonic transition-state theory with quantum modes and no thermal expansion, times Skodje and Truhlar's tunnelling factor for a parabolic barrier. A prefactor is one saddle's rate divided by exp(−barrier/kT), so it includes the zero-point energy, which the barrier leaves out. Every method's rate has r²SCAN's prefactor, in which any other mode within 15 cm⁻¹ of zero counts as 15. The modes are the whole cell's, at the lower cutoff. Structures and charges are r²SCAN's. In, Ga and Zn count as bonded to O within 2.65, 2.35 and 2.5 Å, and to H within 2.45, 2.2 and 2.25. A bond to O is broken or made if it passes that by 0.15 Å on both sides. Coordinates are in Å from the O, the vacant site, the H or the middle of two H.", "film's_making": "The film is modelled by 7 cubic, periodic and stoichiometric cells of 161 atoms, with no surface and no hydrogen of their own. A learned potential cooled each from a melt, at 10 K/ps from 1,900 to 700 K, at no pressure. 1 more of this film's cells was dropped for beginning to crystallise. r²SCAN relaxed the cells to zero pressure, though a cube keeps a shear stress of about 1 GPa, and aged them: it put a vacancy (neutral, and +2) or a proton at each O, or a hydride beside each metal atom, relaxed, undid that and relaxed again, and kept any form that was over 0.04 eV lower with no O–O or metal–metal bond. A wider search can still find lower ones. A sputtered or ALD film isn't made so, and its structure may differ.", "known_errors": "At 34 sites r²SCAN's search was repeated with twice the effort and another seed. Of their 50 lowest barriers, 37 stayed within 0.05 eV. The rest moved by a median of 24%, and three several-fold, mostly as the defect began in another form. At the full cutoff and with opposite finite differences, 12 hops' r²SCAN prefactors moved by 0.08 of a decade (root mean square; 20%), but the harmonic approximation itself wasn't tested. Converged again in cells eight times as large, in r²SCAN at the lower cutoff, 61 barriers moved by 0.10 eV (root mean square; 12% of their mean), and most where the defect rearranges the film widely. Nine more had saddles whose filled level lay over r²SCAN's conduction edge or within 0.3 eV of it, and at least four of those ionised. Even with their electrons kept at the defect, the nine fell by 25% on average (17% in HSE06 at those structures), and two by over 75%. At the same structures, 31 r²SCAN barriers differed in VASP by 0.05 eV (root mean square; 6%). Against the RPA at the same structures, 36 barriers of defects with H were on average 12% lower in r²SCAN, and 7 to 8% in HSE06 and DD-PBE0, while HISS's scattered by 12%. For 24 of bare vacancies, the root mean square difference was 5% in HSE06 and DD-PBE0, 10% in r²SCAN and 14% in HISS.", "lab_check": "We found no measured barrier or rate that is known to be this defect's, so these values are unchecked. Models of films' anneals and transistors' drift that were built on like calculations have missed their tests against measurements.", "cell": {"atoms": "In28 Ga14 Zn28 O91", "side_Å": 12.82, "film's_density_g/cm³": 6.03}, "site": "cell 6, site 117 (In2Zn), an O that was chosen at random, apart from its cell's others", "charges": [{"charge": "+1", "start": {"vacant_O_site_in_the_perfect_film": {"its_metals_(and_how_many_O_each_has)": "Zn at 1.97 Å (4 O), In at 2.04 Å (6 O), In at 2.09 Å (5 O)", "Bader_charge_e": -1.29, "electron's_potential_energy_over_the_mean_at_O_eV": 0.73}, "hydrogen_is": "H on metal", "hydrogen": [{"nearest_O_Å": 2.705, "its_metals": "Zn at 1.87 Å (3 O), In at 1.97 Å (5 O), In at 2.18 Å (4 O)", "Bader_charge_e": -0.48}]}, "search": "36 relaxations at neighbouring places, 28 NEBs and 35 saddles", "hops": [{"hop": "from H on metal to a hydroxyl", "saddles_on_the_way": 1, "H_moves_Å": [1.74], "film's_change": {"furthest_move": "O by 0.35 Å"}, "saddle": {"its_unstable_mode_moves_most": "H", "hydrogen": [{"nearest_O_Å": 1.359, "next_O_Å": 2.62, "between_those_O_Å": 2.85, "nearest_O's_metals": "Ga at 1.90 Å (4 O), Ga at 1.93 Å (4 O), Zn at 2.09 Å (4 O)", "its_metals": "Zn at 2.16 Å (3 O), In at 2.40 Å (5 O)", "Bader_charge_e": -0.03}], "atoms_within_3.5_Å_of_the_moving_H_xyz": "H 0.00 0.00 0.00; O -0.30 -0.91 0.97; Zn 1.76 1.25 0.03; In 0.39 -0.14 -2.36; Zn -1.50 -1.86 -0.45; In -0.95 2.26 0.13; O 2.50 -0.50 0.61; Ga 1.35 -1.81 1.38; O -2.34 0.96 1.02; Ga -1.60 -0.26 2.20; O 0.73 2.24 1.39; O -0.46 -2.14 -2.04; O 2.25 -1.24 -1.99", "imaginary_wavenumber_cm⁻¹": 1366}, "end": {"hydrogen_is": "a hydroxyl", "hydrogen": [{"nearest_O_Å": 0.993, "next_O_Å": 2.53, "between_those_O_Å": 2.87, "nearest_O's_metals": "Ga at 1.95 Å (4 O), Ga at 1.97 Å (4 O), Zn at 2.22 Å (4 O)", "Bader_charge_e": 0.53}], "trapped_electrons": {"of_the_highest_filled_level": "In with 5 O has 15% (and gains 0.57 e), In with 4 O has 9% (and gains 0.35 e), Zn with 3 O has 9% (and gains 0.24 e)", "closest_of_those_metals": "In–Zn at 2.85 Å, against 2.90 in the perfect film"}}, "end_over_the_start_eV": {"r²SCAN": 0.94, "HSE06": 0.94, "DD-PBE0": 0.97, "HISS": 1.23, "HSE06, relaxed": 0.94}, "barrier_eV": {"r²SCAN": 1.4, "HSE06": 1.49, "DD-PBE0": 1.53, "HISS": 1.81, "HSE06, relaxed": 1.5}, "barrier's_range_across_methods": {"eV": 0.41, "percent_of_their_mean": 27}, "zero-point_change_eV": -0.09, "rates": {"100 °C": {"prefactor_THz": 2200.0, "log10_of_the_rate_per_second": {"r²SCAN": -3.6, "HSE06": -4.8, "DD-PBE0": -5.3, "HISS": -9.1, "HSE06, relaxed": -4.8}, "range_in_decades": 5.6, "H's_rate_over_D's": 4.0}, "250 °C": {"prefactor_THz": 640.0, "log10_of_the_rate_per_second": {"r²SCAN": 1.3, "HSE06": 0.4, "DD-PBE0": 0.1, "HISS": -2.7, "HSE06, relaxed": 0.4}, "range_in_decades": 4.0, "H's_rate_over_D's": 2.2}, "400 °C": {"prefactor_THz": 410.0, "log10_of_the_rate_per_second": {"r²SCAN": 4.1, "HSE06": 3.4, "DD-PBE0": 3.2, "HISS": 1.0, "HSE06, relaxed": 3.4}, "range_in_decades": 3.1, "H's_rate_over_D's": 1.8}}}, {"hop": "from H on metal to a hydroxyl", "saddles_on_the_way": 1, "H_moves_Å": [2.05], "film's_change": {"furthest_move": "O by 0.51 Å", "move_over_0.5_Å": "1 O", "bonds_broken": "1 In–O"}, "saddle": {"its_unstable_mode_moves_most": "H", "hydrogen": [{"nearest_O_Å": 1.398, "next_O_Å": 2.49, "between_those_O_Å": 2.74, "nearest_O's_metals": "Zn at 1.99 Å (4 O), In at 2.09 Å (5 O), In at 2.20 Å (6 O), In at 2.52 Å (5 O)", "its_metals": "In at 1.90 Å (5 O), Zn at 2.00 Å (3 O)", "Bader_charge_e": -0.06}], "atoms_within_3.5_Å_of_the_moving_H_xyz": "H 0.00 0.00 0.00; O 0.46 0.47 -1.24; In -0.53 -1.75 -0.55; Zn 0.87 -0.20 1.79; O 2.09 1.02 0.89; In -0.61 2.26 -1.23; Zn 2.39 0.83 -1.00; O -1.66 2.18 0.50; In -1.85 0.87 2.01; O 1.36 -2.77 -0.17; O 0.31 -2.02 -2.54; O -0.15 0.76 3.21; In 0.00 0.07 -3.35; O -2.49 -1.68 -1.58; O 1.59 -1.93 2.43", "imaginary_wavenumber_cm⁻¹": 1383}, "end": {"hydrogen_is": "a hydroxyl", "hydrogen": [{"nearest_O_Å": 0.98, "next_O_Å": 2.3, "between_those_O_Å": 2.66, "nearest_O's_metals": "Zn at 2.01 Å (4 O), In at 2.12 Å (5 O), In at 2.23 Å (6 O)", "Bader_charge_e": 0.51}], "trapped_electrons": {"of_the_highest_filled_level": "In with 4 O has 19% (and gains 0.82 e), Zn with 3 O has 7% (and gains 0.18 e), In with 4 O has 7% (and gains 0.22 e)", "closest_of_those_metals": "Zn–In at 2.90 Å, against 2.90 in the perfect film"}}, "end_over_the_start_eV": {"r²SCAN": 0.88, "HSE06": 0.88, "DD-PBE0": 0.9, "HISS": 1.11, "HSE06, relaxed": 0.87}, "barrier_eV": {"r²SCAN": 1.63, "HSE06": 1.7, "DD-PBE0": 1.73, "HISS": 1.97, "HSE06, relaxed": 1.69}, "barrier's_range_across_methods": {"eV": 0.33, "percent_of_their_mean": 19}, "zero-point_change_eV": -0.07, "rates": {"100 °C": {"prefactor_THz": 1800.0, "log10_of_the_rate_per_second": {"r²SCAN": -6.8, "HSE06": -7.7, "DD-PBE0": -8.1, "HISS": -11.3, "HSE06, relaxed": -7.5}, "range_in_decades": 4.5, "H's_rate_over_D's": 4.2}, "250 °C": {"prefactor_THz": 540.0, "log10_of_the_rate_per_second": {"r²SCAN": -1.0, "HSE06": -1.6, "DD-PBE0": -2.0, "HISS": -4.2, "HSE06, relaxed": -1.5}, "range_in_decades": 3.2, "H's_rate_over_D's": 2.1}, "400 °C": {"prefactor_THz": 370.0, "log10_of_the_rate_per_second": {"r²SCAN": 2.3, "HSE06": 1.8, "DD-PBE0": 1.6, "HISS": -0.2, "HSE06, relaxed": 1.9}, "range_in_decades": 2.5, "H's_rate_over_D's": 1.7}}}, {"hop": "H moves among the metals", "saddles_on_the_way": 1, "H_moves_Å": [4.08], "film's_change": {"furthest_move": "O by 0.41 Å"}, "saddle": {"its_unstable_mode_moves_most": "H", "hydrogen": [{"nearest_O_Å": 2.405, "its_metals": "In at 1.77 Å (4 O)", "Bader_charge_e": -0.36}], "atoms_within_3.5_Å_of_the_moving_H_xyz": "H 0.00 0.00 0.00; In -1.14 -0.33 -1.32; O 1.63 -1.72 0.39; O -1.01 1.65 -2.00; Zn 1.68 -1.79 -1.51; O -0.22 -2.30 -1.75; O -2.83 -0.70 -0.16; Zn 0.55 -2.50 1.69; O -0.79 -1.62 2.72; In -2.55 -1.49 1.65", "imaginary_wavenumber_cm⁻¹": 94}, "end": {"hydrogen_is": "H on metal", "hydrogen": [{"nearest_O_Å": 2.47, "its_metals": "In at 1.85 Å (5 O), Zn at 1.90 Å (4 O)", "Bader_charge_e": -0.43}]}, "end_over_the_start_eV": {"r²SCAN": 1.87, "HSE06": 1.95, "DD-PBE0": 1.96, "HISS": 2.08, "HSE06, relaxed": 1.94}, "barrier_eV": {"r²SCAN": 2.05, "HSE06": 2.1, "DD-PBE0": 2.11, "HISS": 2.21, "HSE06, relaxed": 2.09}, "barrier's_range_across_methods": {"eV": 0.16, "percent_of_their_mean": 8}, "zero-point_change_eV": -0.01, "rates": {"100 °C": {"prefactor_THz": 18.0, "log10_of_the_rate_per_second": {"r²SCAN": -14.4, "HSE06": -15.1, "DD-PBE0": -15.2, "HISS": -16.6, "HSE06, relaxed": -15.0}, "range_in_decades": 2.2, "H's_rate_over_D's": 1.1}, "250 °C": {"prefactor_THz": 20.0, "log10_of_the_rate_per_second": {"r²SCAN": -6.4, "HSE06": -6.9, "DD-PBE0": -7.0, "HISS": -8.0, "HSE06, relaxed": -6.8}, "range_in_decades": 1.6, "H's_rate_over_D's": 1.1}, "400 °C": {"prefactor_THz": 21.0, "log10_of_the_rate_per_second": {"r²SCAN": -2.0, "HSE06": -2.4, "DD-PBE0": -2.5, "HISS": -3.2, "HSE06, relaxed": -2.3}, "range_in_decades": 1.2, "H's_rate_over_D's": 1.1}}}]}], "note_on_the_runs": "A run of rough relaxations has up to four, with the time of all and the steps of the longest.", "run_times": ["rough r²SCAN relaxations of a search, in our DFT code, 9 runs (161 atoms): 242 to 596 s each on 8 vCPUs (AMD EPYC).", "rough r²SCAN bands, with their saddles and descents, in our DFT code, 28 runs (161 atoms): 158 to 1,842 s each on 8 vCPUs (AMD EPYC, Intel Xeon).", "r²SCAN saddle search and single point, in our DFT code, 3 runs (161 atoms): 302 to 308 s each on 8 vCPUs (AMD EPYC, Intel Xeon).", "single points in HSE06, DD-PBE0, HISS, with the search for lower states, in our DFT code, 6 runs (161 atoms): 37 to 52 s each on one H200.", "HSE06 saddle search and single point, in our DFT code, 3 runs (161 atoms): 30 to 37 s each on one H200.", "r²SCAN relaxation and single point, in our DFT code, 3 runs (161 atoms): 237 to 315 s each on 8 vCPUs (AMD EPYC).", "HSE06 relaxation and single point, in our DFT code, 3 runs (161 atoms): 21 to 36 s each on one H200.", "the whole cell's rough r²SCAN force constants, by finite differences, in our DFT code, 4 runs (161 atoms): 153 to 195 s each on one H200."]}